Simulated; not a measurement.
{"step": "SiHCl3* → SiHCl2* + Cl*", "face": "CoSi₂(111)", "method": "r²SCAN+rVV10 single points in two plane-wave PAW programs, our DFT code and VASP 6.6.1 (at 600 eV, mostly on its GW or hard potentials, with real-space projectors and from a rough start in RPBE), on a saddle and the minima on its two sides, as rev-vdW-DF2 made them from a learned potential's path. They share the slab of 108 atoms, the k-mesh and the smearing. Both values are without spin, so that they can be compared. rev-vdW-DF2 found no moment at the saddle, though r²SCAN may have a lower, magnetic state. The minima needn't be the lowest states of the reactants and products, and a star marks what is adsorbed. This tests the programs, and says nothing of the functional's own error.", "bonded": {"before": "no bond to the slab", "top": "Cl to 1 Co", "after": "Si to 1 Si; Cl to 1 Co and 1 Si"}, "top_above_the_minimum_before_it_eV": {"our DFT code": 0.968, "VASP": 0.986, "difference": "0.018 eV, 1.8% of their mean size"}, "top_above_the_minimum_after_it_eV": {"our DFT code": 1.475, "VASP": 1.484, "difference": "0.009 eV, 0.6% of their mean size"}, "run_times": ["r²SCAN+rVV10 single point on a slab in our DFT code, with a search for lower electronic states, 3 runs (113 atoms): 259 to 314 s each on 16 vCPUs (AMD EPYC)."]}